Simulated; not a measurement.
{"series": "Adsorption of the disubstituted silanes, SiH2X2, on fluorinated monoclinic ZrO₂(-111), with 18.0 F per nm²", "what_changes": "the group X", "about": "These values are gathered from the members' own records, and the series may have further members that aren't given here. A pair of members is compared in the methods that have both. The methods disagree on it if two put it in opposite orders, each by more than any stated margin, and it's otherwise too close to tell if one is within that margin. Signs are counted likewise. A percentage is null where the mean size is within the margin. Agreement between methods doesn't show that they're right.", "quantities": [{"quantity": "adsorption energy, in eV", "methods_and_checks": ["Plane-wave PAW DFT, with one adsorbate in a periodic slab's cell. A learned potential proposed the poses, r²SCAN+rVV10 relaxed the best, and the other functionals took its lowest structure, which they relaxed again on metals and left as it was elsewhere, so another form may be lower in them. Each value is for the lowest structure found in which the adsorbate stays whole, counted from the clean slab and the free adsorbate, and is negative for binding. A member that reacted in every start, or in effect in its lowest structure, is missing. Reactions weren't searched for and no barrier was calculated, so a member with no remark on a lower product may be only metastable too. Members can also differ in their cell, as each one's coverage shows, and unlike surfaces in their slab's thickness and in how fully they're ended."], "members": [{"member": "SiH2Cl2", "note": "0.8 per nm²; no bond to the surface; counted from a metastable form of the clean slab; its class is unchecked against measurements", "r²SCAN+rVV10": -0.45, "rev-vdW-DF2": -0.36, "RPBE-D3": -0.34, "HSE06-D3": -0.55, "ωB97M-V": -0.49}, {"member": "SiH2I2", "note": "0.8 per nm²; no bond to the surface; counted from a metastable form of the clean slab; its class is unchecked against measurements", "r²SCAN+rVV10": -0.53, "rev-vdW-DF2": -0.42, "RPBE-D3": -0.44, "HSE06-D3": -0.77, "ωB97M-V": -0.59}, {"member": "SiH2(NEt2)2", "note": "0.8 per nm²; H bonded to the surface's Zr at 2.19 Å, with 1 Zr–F bond of the slab opened; counted from a metastable form of the clean slab; its class is unchecked against measurements", "r²SCAN+rVV10": -1.06, "rev-vdW-DF2": -0.88, "RPBE-D3": -0.89, "HSE06-D3": -1.27, "ωB97M-V": -1.12}, {"member": "SiH2(NHtBu)2", "note": "0.8 per nm²; H bonded to the surface's Zr at 2.12 Å, with 1 Zr–F bond of the slab opened; counted from a metastable form of the clean slab; its class is unchecked against measurements", "r²SCAN+rVV10": -1.1, "rev-vdW-DF2": -0.92, "RPBE-D3": -0.94, "HSE06-D3": -1.32, "ωB97M-V": -1.13}], "agreement": {"margin": 0.05, "all methods": {"on_each_member's_sign": {"agree": 4, "disagree": 0}, "on_each_pair's_order": {"agree": 5, "disagree": 0, "too_close_to_tell": 1}}, "rev-vdW-DF2 against r²SCAN+rVV10": {"on_each_member's_sign": {"agree": 4, "disagree": 0}, "on_each_pair's_order": {"agree": 5, "disagree": 0, "too_close_to_tell": 1}, "mean_difference": 0.14, "mean_absolute_difference_as_percent_of_the_mean_size": 17.8, "mean_absolute_difference_in_changes_between_members_as_percent_of_their_mean_size": 13.7}, "RPBE-D3 against r²SCAN+rVV10": {"on_each_member's_sign": {"agree": 4, "disagree": 0}, "on_each_pair's_order": {"agree": 5, "disagree": 0, "too_close_to_tell": 1}, "mean_difference": 0.133, "mean_absolute_difference_as_percent_of_the_mean_size": 16.9, "mean_absolute_difference_in_changes_between_members_as_percent_of_their_mean_size": 11.7}, "HSE06-D3 against r²SCAN+rVV10": {"on_each_member's_sign": {"agree": 4, "disagree": 0}, "on_each_pair's_order": {"agree": 5, "disagree": 0, "too_close_to_tell": 1}, "mean_difference": -0.193, "mean_absolute_difference_as_percent_of_the_mean_size": 24.5, "mean_absolute_difference_in_changes_between_members_as_percent_of_their_mean_size": 17.3}, "ωB97M-V against r²SCAN+rVV10": {"on_each_member's_sign": {"agree": 4, "disagree": 0}, "on_each_pair's_order": {"agree": 5, "disagree": 0, "too_close_to_tell": 1}, "mean_difference": -0.0475, "mean_absolute_difference_as_percent_of_the_mean_size": 6.1, "mean_absolute_difference_in_changes_between_members_as_percent_of_their_mean_size": 4.4}}}]}